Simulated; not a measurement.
{"formula": "Cs2CuF4", "space_group": "Cmce", "property": "refractive index and optical absorption", "method": {"name": "r²SCAN by independent particles, moved to HSE06's gap, without excitons, local fields, phonons or spin–orbit coupling", "program": "dft", "known_error": "We have no test on magnets, and in our tests on 54 other crystals with direct gaps over 1.2 eV, it missed the refractive index measured below the gap by 3% on average."}, "notes": ["The onsets share the error of HSE06's gap. In our tests on 44 magnetic insulators of 3d metals, HSE06 missed the measured gap, mostly an edge of absorption, by 0.7 eV on average, and was usually too wide.", "Coordinates of k are in the reciprocal axes of the conventional cell.", "The remaining notes are on the crystal's structure and ground state.", "r²SCAN can choose the wrong magnetic order, or give one to a crystal that really has none."], "caution": "Some of these results are doubtful; see the notes after them.", "structure": {"cell": {"a": 14.016, "b": 6.243, "c": 6.243}, "sites": [["Cs", "8d", 0.3556, 0, 0], ["Cu", "4a", 0, 0, 0], ["F", "8d", 0.1368, 0, 0], ["F", "8f", 0, 0.2158, 0.2158]], "relaxed_in": "r²SCAN", "starting_structure": "a guess, made by putting other elements into another crystal's structure, and relaxing or resizing it with learned potentials"}, "values": {"refractive_index_at_long_wavelengths": 1.52, "electronic_permittivity": 2.31, "refractive_index_at_589_nm": 1.53, "refractive_index_at_589_nm_by_polarisation": {"along a": 1.52, "along b": 1.54, "along c": 1.54}, "birefringence_at_long_wavelengths": 0.007, "birefringence_at_589_nm": 0.01, "abbe_number": 63, "onset_of_direct_absorption_at_1_per_μm_eV": 5.33, "onset_above_band_gap_eV": 0.21, "onset_of_direct_absorption_at_10_per_μm_eV": 5.33, "direct_absorption_at_589_nm_per_μm": 0, "efficiency_of_an_ideal_solar_cell_0.5_μm_thick_by_direct_absorption_percent": 0.0}, "ground_state": {"method": "r²SCAN", "program": "dft", "energy_above_hull_meV_per_atom": 0, "magnetic_order": "ferromagnetic", "kind_of_order_is_decided_in_this_method": false}, "notes_on_the_results": {"notes": ["Every transition is moved up by 3.23 eV, which makes the least direct gap 5.33 eV, as in HSE06. The band gap in HSE06 is 5.11 eV, and without a phonon or the flip of a spin nothing is absorbed between the two.", "The transition across r²SCAN's least direct gap, at a point near k = (0, 0.2, 0.13), is weak: its Kane energy 2|p|²/m is 0.16 eV, as a mean over polarisations (0.00 along a, 0.22 along b and 0.27 along c). No transition at that point up to 3.0 eV higher has a mean Kane energy of 1 eV. But absorption is strong just above that gap, so the transition across the least direct gap doesn't describe the edge.", "Some polarisation reaches 1 per μm at 5.33 eV, and at 5.90 eV all of them do, a spread of 0.57 eV. By axis, it is first reached at 5.90 eV along a, 5.33 eV along b and 5.33 eV along c. In between, the strongest absorption falls back to 1.5 per μm, at 5.90 eV.", "Up to 12 eV, the mean ε₂, smoothed by 0.1 eV, has peaks of 1.5 at 5.4 eV, 0.58 at 7.8 eV and 1.2 at 9.2 eV.", "The shift exceeds the gap that it corrects, so the strength of the absorption near the edge is uncertain. Where that absorption is strong, the index is uncertain too, even at long wavelengths. In a magnet one shift for all transitions is crude, and those within an ion's own shell, which colour many such crystals, are missing.", "The remaining notes are on the crystal's structure and ground state.", "The magnetic order is undecided, since the lowest states are too close to rank with confidence.", "Without a U, the gap in r²SCAN of a compound with moments on an open d shell can be several times too narrow."]}, "run_times": {"this_property": ["HSE06 single point with band energies (14 atoms, 36 k-points, bands at 8 k-points, spin-polarised): 41 s on 16 vCPUs (AMD EPYC).", "r²SCAN single point with independent-particle optics (14 atoms, 288 k-points, 120 bands, k·p interpolation between the k-points, spin-polarised): 42 s on 16 vCPUs (AMD EPYC).", "r²SCAN single point with independent-particle optics (14 atoms, 288 k-points, 1 k-point for the optics, 23 empty bands, spin-polarised): 36 s on 16 vCPUs (AMD EPYC).", "Together these used 32 vCPU-minutes."]}}